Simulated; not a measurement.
{"reaction": "Co(tmeda)Cl2 + O → Co(CH3N(CH3)CH2CHN(CH3)CH3)Cl2 + OH", "what": "Abstraction in the gas: O takes H from C.", "abbreviations": {"tmeda": "tetramethylethylenediamine, C6H16N2"}, "about": "One reaction of two uncharged molecules in the gas. The first is a precursor for atomic layer or chemical vapour deposition, a fragment of one or the product of its earlier exchanges, and the other a co-reactant, etchant, by-product or radical that it may meet. Such reactions run where doses overlap, and are only analogues of those on a surface. The reaction was listed by rule, so the same pair may react faster in another way, and its molecules may never have been made. Each is taken as a monomer, though some, such as BH3 and many of Al's, dimerise. Formulas show which atoms are joined, and no multiple bonds.", "method": {"program": "PySCF 2.15.1, in Gaussian basis sets with density fitting. Elements beyond Kr have scalar-relativistic core potentials, and lighter ones no relativity.", "search": "The learned potential OrbMol-v2 searched each molecule's shapes, conformers and spins. It sought the path from random guesses with the bonds half made, and by drawing the free molecules together, and followed each saddle down on both sides. Isomers of one complex are taken to interconvert freely.", "structures": "The lowest few forms of each molecule and the lowest path's saddles were relaxed in ωB97X-D3(BJ), in def2-TZVP with def2-SVP on C and H. So were that path's intermediates, and the reactants' complex and the deepest one where the potential binds them by over 34 kJ/mol, in one whole spin. That functional also gave the harmonic vibrations (by finite differences), the dipoles, the Mayer bond orders and the Hirshfeld charges, whose free atoms are spherical, spin-restricted Hartree–Fock ones.", "energies": "Single points on those structures in def2-TZVPD, with no counterpoise correction. ωB97M-V is the main method, and each molecule has the spin that is lowest in it. Open shells are unrestricted, and so is a singlet saddle, pair's complex or molecule with a partly filled d shell, where ωB97X-D3(BJ) finds that lower. Those states were tested for stability only in that functional, from which the others start. The d⁰ molecules of Cr, Ru and Os were tested too, unless a doubt says otherwise, but are taken as open shells only where all four functionals prefer that by 8 kJ/mol or more, since exact exchange favours it. Other singlet molecules are restricted and untested. r²SCAN has no exact exchange, and usually puts barriers too low. Spin–orbit coupling is left out, but for the levels of free O, OH and halogen atoms, which are from separate first-order PBE0 runs in our DFT code.", "thermal_terms": "Ideal gases at 1 bar, of rigid rotors with unscaled harmonic vibrations, each in one conformer. The entropy of modes under about 100 cm⁻¹ is damped by Grimme's formula. All the methods share these terms."}, "known_errors": ["Against measurements on small molecules, ωB97M-V missed three of our five marks. Its reaction enthalpies are off by 7 kJ/mol on average (8%) in 27 cases with no transition metal, which passed, and by 20 (24%) in 14 with one, which missed. Its 16 rates of abstraction are off threefold on average, which passed. Its 12 other rates are off twentyfold, and their changes between like cases by 106%, which missed. The worst are its only two of transition metals: Ti(NMe2)4 with NH3 is ten million times too slow, for no known reason, and Fe(CO)4 with H2, which changes spin, 20,000 times too fast. Its 20 activation energies are off by 7 kJ/mol (42%), which missed. In that order CCSD(T), which lacks that Ti case, is off by 6%, 16%, elevenfold, eightfold and 21%. Four more cases have no calculated rate. Nearly all the rates are of silanes and germanes, and none is of Mo, W, Ru, Rh or Ir, nor of an exchange between centres, a silylation, an addition to an oxo or a transfer of O.", "In 47 random cases with a rate, most of them small, a separate search from other random starts gave one over ten times higher in 1 (2%), by 300,000 times, and over ten times lower in 2.", "DFT refines only the potential's lowest saddle for a stage, unless that fails. "], "molecules": {"Co(tmeda)Cl2": {"spin": "quartet", "reacting_bonds": ["C–H 1.11 Å, order 0.93"], "charges_e": ["Co +0.26", "C -0.02"], "dipole_D": 8.75, "symmetry_number": 2}, "O": {"spin": "triplet", "dipole_D": 0.0, "symmetry_number": 1}, "Co(CH3N(CH3)CH2CHN(CH3)CH3)Cl2": {"spin": "triplet", "other_spins_over_it_kJ_mol": {"quintet": {"ωB97M-V": 20.2, "PW6B95-D3(BJ)": 35.6, "PBE0-D3(BJ)": 27.9, "r²SCAN-D4": 43.1}}, "charges_e": ["Co +0.24"], "dipole_D": 6.86, "symmetry_number": 1}, "OH": {"spin": "doublet", "reacting_bonds": ["O–H 0.98 Å, order 0.99"], "charges_e": ["O -0.17"], "dipole_D": 1.75, "symmetry_number": 1}}, "reaction_enthalpy_at_298_K_kJ_mol": {"ωB97M-V": -33.6, "PW6B95-D3(BJ)": -53.3, "PBE0-D3(BJ)": -50.3, "r²SCAN-D4": -83.3, "range": "49.7 kJ/mol, 90% of their mean size", "signs": "agree"}, "of_which_zero_point_kJ_mol": -14.2, "reaction_entropy_at_298_K_J_mol_K": 41.0, "ωB97M-V_reaction_free_energy_at_1_bar_kJ_mol": {"100 °C": -48.7, "200 °C": -52.5, "300 °C": -56.4, "400 °C": -60.2}, "doubts": ["Some of these results are doubtful; see the notes after them."], "notes_on_the_results": {"doubts": ["Co(CH3N(CH3)CH2CHN(CH3)CH3)Cl2 mixes spins (⟨S²⟩ is 2.60 in ωB97M-V, for 2), so one determinant describes it poorly, and nothing was projected out.", "The doublet saddle mixes spins (⟨S²⟩ is 1.59 in ωB97M-V, for 0.75), so one determinant describes it poorly, and nothing was projected out.", "Only one of the two searches found the lowest saddle, and it found no other near it. So this pair's saddles are easily missed, and a far lower one may exist.", "Its highest saddle lies below the free reactants in electronic energy, where transition-state theory overstates the rate. No barrier was sought on the way into the complex before it.", "At 100 °C and 1 bar a complex's free energy in ωB97M-V is 228 kJ/mol under both the free reactants' and the products'. So once collisions have cooled it the pair can be held there, and the products may come far more slowly than this rate, which counts only free reactants."]}, "run_times": ["search over shapes, conformers and spins, with the learned potential OrbMol-v2, 2 runs (26 to 27 atoms): 89 to 149 s each on 16 vCPUs (AMD EPYC).", "ωB97X-D3(BJ) relaxations and vibrations, and single points in four functionals, in PySCF, 2 runs (26 to 27 atoms): 9,839 to 15,200 s each on 16 vCPUs (AMD EPYC).", "ωB97X-D3(BJ) relaxations and vibrations, and single points in four functionals, in PySCF, 2 runs (1 to 2 atoms): 5 to 7 s each on 4 vCPUs (AMD EPYC).", "search over shapes, conformers and spins, with the learned potential OrbMol-v2 (2 atoms): 9 s on 4 vCPUs (Intel Xeon).", "search for a reaction's path, with the learned potential OrbMol-v2, 4 runs (28 atoms): 1,154 to 1,963 s each on 16 vCPUs (AMD EPYC, Intel Xeon).", "ωB97X-D3(BJ) saddle search and vibrations, and single points in four functionals, in PySCF, 2 runs (28 atoms): 5,816 to 18,468 s each on 16 vCPUs (AMD EPYC).", "ωB97X-D3(BJ) relaxation of a complex, its vibrations, and single points in four functionals, in PySCF, 3 runs (28 atoms): 6,345 to 8,402 s each on 16 vCPUs (AMD EPYC)."]}